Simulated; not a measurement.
{"title": "Diffusion of Cl through RhSi, as an interstitial", "series": ["Cl in silicides, between the sites", "Light impurities in RhSi, between the sites"], "method": "Plane-wave PAW DFT in VASP 6.6.1, in a neutral periodic cell of the ideal crystal, of fixed size, with no spin–orbit coupling. The supercells have no spin, though PBEsol tested the guest's main structures for a moment. The learned potentials PET-OMat-S 1.0 and PET-MAD-S 1.6 proposed structures and shaped the optimiser's steps, and give none of the values. r²SCAN relaxed them with quicker settings: a coarse 2×2×2 k-mesh, a smearing of 0.2 eV, a cutoff of 400 eV, and softer PAW datasets, some with fewer semicore shells. Those also gave the guest's force constants, by central differences with the host held still. Its final energies are single points at 500 eV, with the recommended or harder datasets, on a 5×5×5 mesh in the coarse mesh's density (Harris's energy), extrapolated from a smearing of 0.1 eV to none. For those each structure was given any symmetry that it had within 0.1 Å, and stretched to those datasets' lattice, which was relaxed at 800 eV. r²SCAN+rVV10, PBEsol and RPBE gave single points at those structures on the coarse mesh, stretched to each one's own lattice (for r²SCAN+rVV10 only to first order, by the pressure), and take r²SCAN's correction for the mesh and its force constants. Each relaxed its own gases and elements.", "search": "Between them the potentials found 38 forms and tried 171 paths. r²SCAN's runs on those that could matter numbered 90 for single points, 6 for relaxations and 12 for searches for saddles. Each new saddle that converged was followed down to its ends. Twenty random cases were searched again, harder and from another seed but with the same potentials. They gave no path that was over 0.02 eV (1%) lower. The guest may push out a host atom that stays near, but the crystal has no other defect. In a real film, grain boundaries are often much faster than the lattice.", "definitions": "A migration barrier is the highest saddle of the lowest path found on which the guest can travel without end in those directions, over its lowest form. Directions are on the conventional cell's three axes. The diffusivity is a lone interstitial's, from harmonic transition-state theory for each hop found, summed over the crystal's network of them. It counts only the guest's own vibrations, and leaves out the host's, tunnelling, recrossing, expansion, melting and changes of phase. The theory fails where a barrier is under a few kT, and an error of 0.1 eV is 0.75 decades at 400 °C. The activation energy and D₀ are those of the tangent to ln D against 1/kT. The permeability is the interstitials' steady flux times a film's thickness, with 1 bar of each named gas on one side and no guest on the other. It assumes a dilute solution, surfaces in equilibrium with the gases, and that no compound of the guest forms, so under a reactive gas it's only a coefficient, to be scaled down to the guest's real activity. A relaxation volume is the defect's swelling of the crystal at a fixed shape: the rise in the cell's pressure times its volume, over the bulk modulus for an even scaling of the perfect crystal. A free crystal's can differ much where the crystal is anisotropic or its atoms shift under pressure, and a small one even in sign. The strain energy is roughly what the even swelling would release, and hasn't been taken off.", "known_errors": "We found no sound measurement for this sort of guest and host, so these values are unchecked. In tests, a still finer mesh moved barriers by up to 0.04 eV (3%) in eight cases, harder datasets at 600 eV by up to 0.01 eV (1%) in six, and a self-consistent density by as much in five. The fine mesh's own correction can be 0.2 eV (about 10%), so the path that the coarse one chose may not be quite the lowest. The cell's size wasn't tested. Relaxation volumes come from the coarse mesh, and were up to 12% off for five interstitials, and probably about 20% for copper's vacancy, though one doubtful test gave 50%. A hop that seemed to lie well under the highest had only one single point, which can miss its top.", "doubts": ["Some of these results are doubtful; see the notes after them."], "host": {"name": "RhSi", "structure": "MnP type", "space_group": "Pnma (62)", "r²SCAN lattice constants, Å": [5.548, 3.093, 6.38], "r²SCAN bulk modulus, under a uniform stretch with no relaxation, GPa": 228, "supercell": "96 sites, about 11 Å or more from their images", "formation energy, eV per atom": {"r²SCAN": -0.84, "r²SCAN+rVV10": -0.85, "PBEsol": -0.89, "RPBE": -0.8}, "r²SCAN mean Bader charges, e": {"Rh": -0.83, "Si": 0.83}}, "traps": "In r²SCAN, the Rh vacancy binds this guest by 3.78 eV. In r²SCAN, the Si vacancy binds this guest by 5.10 eV. With vacancies in equilibrium, r²SCAN has at most about 10^-15 of the guests as interstitials at 400 °C. So a measured diffusivity would be that much lower, unless the guest moves faster with vacancies, which wasn't calculated. Such traps lower the effective diffusivity, but not the steady permeation by interstitials.", "values": {"migration barrier along [0 1 0], eV": {"static": {"r²SCAN": 1.21, "r²SCAN+rVV10": 1.22, "PBEsol": 1.05, "RPBE": 1.04}, "with zero-point energies": {"r²SCAN": 1.19, "r²SCAN+rVV10": 1.21, "PBEsol": 1.03, "RPBE": 1.03}}, "migration barrier in all three dimensions, eV": {"static": {"r²SCAN": 1.54, "r²SCAN+rVV10": 1.59, "PBEsol": 1.61, "RPBE": 1.44}, "with zero-point energies": {"r²SCAN": 1.54, "r²SCAN+rVV10": 1.58, "PBEsol": 1.6, "RPBE": 1.43}}, "agreement": "r²SCAN, r²SCAN+rVV10, PBEsol and RPBE put the lowest static barrier from 1.04 to 1.22 eV, a spread of 15% of r²SCAN's value.", "diffusivity in the fastest direction": {"direction, in r²SCAN at 400 °C": "along [0 1 0]", "log₁₀ D, with D in m²/s": {"100 °C": {"r²SCAN": -22.8, "r²SCAN+rVV10": -23.0, "PBEsol": -20.6, "RPBE": -20.5}, "400 °C": {"r²SCAN": -15.6, "r²SCAN+rVV10": -15.7, "PBEsol": -14.3, "RPBE": -14.2}, "800 °C": {"r²SCAN": -12.2, "r²SCAN+rVV10": -12.3, "PBEsol": -11.3, "RPBE": -11.3}}, "activation energy at 400 °C, eV": {"r²SCAN": 1.2, "r²SCAN+rVV10": 1.22, "PBEsol": 1.05, "RPBE": 1.04}, "log₁₀ D₀ at 400 °C, with D₀ in m²/s": {"r²SCAN": -6.6, "r²SCAN+rVV10": -6.6, "PBEsol": -6.4, "RPBE": -6.5}}, "diffusivity in the slowest direction": {"direction, in r²SCAN at 400 °C": "along [1 0 0]", "log₁₀ D, with D in m²/s": {"100 °C": {"r²SCAN": -27.2, "r²SCAN+rVV10": -27.8, "PBEsol": -28.0, "RPBE": -25.8}, "400 °C": {"r²SCAN": -18.1, "r²SCAN+rVV10": -18.4, "PBEsol": -18.4, "RPBE": -17.2}, "800 °C": {"r²SCAN": -13.9, "r²SCAN+rVV10": -14.1, "PBEsol": -14.0, "RPBE": -13.3}}, "activation energy at 400 °C, eV": {"r²SCAN": 1.51, "r²SCAN+rVV10": 1.55, "PBEsol": 1.59, "RPBE": 1.41}, "log₁₀ D₀ at 400 °C, with D₀ in m²/s": {"r²SCAN": -6.8, "r²SCAN+rVV10": -6.8, "PBEsol": -6.5, "RPBE": -6.6}}, "log₁₀ of the permeability in the fastest direction, in atoms m⁻¹ s⁻¹": {"under Cl₂": {"100 °C": {"r²SCAN": -66.4, "r²SCAN+rVV10": -65.3, "PBEsol": -63.3, "RPBE": -66.0}, "400 °C": {"r²SCAN": -28.9, "r²SCAN+rVV10": -28.3, "PBEsol": -27.2, "RPBE": -28.7}, "800 °C": {"r²SCAN": -11.5, "r²SCAN+rVV10": -11.1, "PBEsol": -10.4, "RPBE": -11.4}}, "under HCl and H₂": {"100 °C": {"r²SCAN": -79.7, "r²SCAN+rVV10": -78.5, "PBEsol": -76.0, "RPBE": -78.4}, "400 °C": {"r²SCAN": -36.5, "r²SCAN+rVV10": -35.8, "PBEsol": -34.5, "RPBE": -35.8}, "800 °C": {"r²SCAN": -16.4, "r²SCAN+rVV10": -16.0, "PBEsol": -15.1, "RPBE": -15.9}}}}, "the lowest form, in r²SCAN": {"form": "The guest is on a site of Si, 0.55 Å from its centre. An atom of Si (2.3 Å from the guest) lies off the sites, or shares one.", "guest's nearest atoms' distances, Å": {"Rh": [2.21, 2.27, 2.79, 2.79], "Si": [2.26, 2.79, 2.79]}, "guest's Bader charge, e": -0.62, "guest's Bader volume, Å³": 14.7, "quanta of the guest's vibrations, meV": [16, 38, 48], "relaxation volume, Å³": 20.9, "strain energy of the fixed cell, eV": 0.24, "atoms around the guest (x y z from it, Å)": "Rh 1.74 0.00 -1.37; Si -0.09 0.00 2.26; Rh -1.20 0.00 -1.92; Si -2.27 1.61 -0.17; Si -2.27 -1.61 -0.17; Rh 1.53 1.72 1.58; Rh 1.53 -1.72 1.58; Rh -1.27 1.91 2.16; Rh -1.27 -1.91 2.16; Si -0.17 3.18 0.50; Si -0.17 -3.18 0.50; Si 0.55 1.60 -2.80; Si 0.55 -1.60 -2.80"}, "the highest saddle for travel along [0 1 0], in r²SCAN": {"on a hop in which": "the guest moves 2.25 Å, an atom of Si moves 1.61 Å and an atom of Si moves 1.46 Å", "form": "The guest lies 1.36 Å from the nearest site, which is one of Si. Sites with no atom of their own within 0.7 Å: Si (1.4 Å from the guest), Si (1.4 Å from the guest). An atom of Si (2.1 Å from the guest) lies off the sites, or shares one. An atom of Si (2.2 Å from the guest) lies off the sites, or shares one.", "guest's nearest atoms' distances, Å": {"Si": [2.15, 2.18, 2.52], "Rh": [2.29, 2.38]}, "guest's Bader charge, e": -0.91, "guest's Bader volume, Å³": 14.7, "quanta of the guest's vibrations across the path, meV": [25, 44], "relaxation volume, Å³": 22.9, "strain energy of the fixed cell, eV": 0.28, "atoms around the guest (x y z from it, Å)": "Si -1.91 0.59 -0.78; Si 1.37 -1.05 1.33; Rh -0.25 -1.19 -1.93; Rh -0.15 0.74 2.26; Si 0.88 2.30 0.51; Rh -0.27 2.24 -1.81; Si -1.24 -2.65 -0.18; Rh 2.58 -1.03 -1.08; Si 1.52 0.54 -2.67; Rh 2.62 0.84 1.53; Rh -2.99 0.59 1.42; Rh -0.17 -2.65 2.09; Rh -3.02 -1.29 -1.18; Rh 2.57 2.08 -1.13"}, "path": {"about": "These hops can be repeated without end, with any steps between forms that differ by under 0.35 Å, which are taken to have no barrier and aren't listed. Energies here are r²SCAN's with the quicker settings, which can be 0.1 eV or more off, over form A, which is the lowest. A form with no energy wasn't fully relaxed in DFT, and its shape may be a learned potential's.", "forms": {"A": {"energy, eV": 0.0, "form": "The guest is on a site of Si, 0.55 Å from its centre. An atom of Si (2.3 Å from the guest) lies off the sites, or shares one.", "guest's nearest atoms' distances, Å": {"Rh": [2.21, 2.27, 2.79, 2.79], "Si": [2.26, 2.79, 2.79]}}, "B": {"energy, eV": 0.7, "form": "The guest lies 0.73 Å from the nearest site, which is one of Si. Site with no atom of its own within 0.7 Å: Si (0.7 Å from the guest). An atom of Si (2.1 Å from the guest) lies off the sites, or shares one.", "guest's nearest atoms' distances, Å": {"Si": [2.15, 2.55, 2.55], "Rh": [2.28, 2.28, 2.65]}}}, "hops": [{"from": "A", "to": "B", "in which": "the guest moves 2.25 Å, an atom of Si moves 1.61 Å and an atom of Si moves 1.46 Å", "top, eV": 1.22}, {"from": "B", "to": "A", "in which": "the guest moves 2.25 Å, an atom of Si moves 1.61 Å and an atom of Si moves 1.46 Å", "top, eV": 1.22}]}, "notes_on_the_results": {"doubts": ["The fixed cell holds 0.28 eV of strain with the highest saddle, and in a larger one its energy would probably be lower by half of that or more.", "The hop that limits travel in all three dimensions has no final energy, so that barrier is rougher.", "The barrier of a further direction rests on a hop that DFT checked only by single points, as no descent from a saddle confirmed it. Without that hop the quicker settings give 1.83 eV, in place of 1.49."]}, "run_times": ["a perfect crystal, relaxed in r²SCAN in VASP, 4 runs (1 to 8 atoms): 74 to 798 s each on 32 vCPUs (AMD EPYC, Intel Xeon).", "a perfect crystal, relaxed in PBEsol in VASP, 3 runs (1 to 8 atoms): 35 to 871 s each on 32 vCPUs (AMD EPYC).", "a perfect crystal, relaxed in RPBE in VASP, 3 runs (1 to 8 atoms): 33 to 581 s each on 32 vCPUs (AMD EPYC, Intel Xeon).", "a perfect crystal, relaxed in r²SCAN+rVV10 in VASP, 3 runs (1 to 8 atoms): 77 to 952 s each on 32 vCPUs (AMD EPYC).", "a reference gas, relaxed in r²SCAN in VASP, with its vibrations, 3 runs (2 atoms): 197 to 272 s each on 16 vCPUs (AMD EPYC).", "a reference gas, relaxed in PBEsol in VASP, with its vibrations, 3 runs (2 atoms): 118 to 195 s each on 16 vCPUs (AMD EPYC).", "a reference gas, relaxed in RPBE in VASP, with its vibrations, 3 runs (2 atoms): 90 to 118 s each on 16 vCPUs (AMD EPYC).", "a reference gas, relaxed in r²SCAN+rVV10 in VASP, with its vibrations, 3 runs (2 atoms): 550 to 918 s each on 16 vCPUs (AMD EPYC).", "single points in r²SCAN and r²SCAN+rVV10 in VASP, with Bader charges by critic2, and r²SCAN's levels on the fine mesh, 8 runs (96 to 97 atoms): 2,313 to 6,056 s each on 32 vCPUs (AMD EPYC, Intel Xeon).", "a PBEsol single point in VASP, on the coarse mesh, 8 runs (96 to 97 atoms): 357 to 753 s each on 16 vCPUs (AMD EPYC, Intel Xeon).", "a RPBE single point in VASP, on the coarse mesh, 8 runs (96 to 97 atoms): 477 to 866 s each on 16 vCPUs (AMD EPYC, Intel Xeon).", "a search for forms and paths with the learned potential PET-OMat-S 1.0, which only proposes structures (97 atoms): 824 s on 8 vCPUs (Intel Xeon).", "a search for forms and paths with the learned potential PET-MAD-S 1.6, which only proposes structures (97 atoms): 1,183 s on 8 vCPUs (Intel Xeon).", "the choice of the next runs, with any further paths from the learned potential PET-OMat-S 1.0, 14 runs: 2 to 149 s each on 4 vCPUs (AMD EPYC, Intel Xeon).", "a r²SCAN single point in VASP, to screen a proposed structure, 90 runs (97 atoms): 294 to 772 s each on 16 vCPUs (AMD EPYC, Intel Xeon).", "a r²SCAN relaxation in VASP, with the guest's force constants, 6 runs (97 atoms): 1,226 to 2,844 s each on 32 vCPUs (AMD EPYC, Intel Xeon).", "a r²SCAN search for a saddle in VASP, with the guest's force constants and a descent to its ends, 10 runs (97 atoms): 804 to 5,323 s each on 32 vCPUs (AMD EPYC, Intel Xeon).", "a r²SCAN search for a saddle in VASP, from an elastic band, with the guest's force constants and a descent to its ends, 2 runs (97 atoms): 4,598 to 6,100 s each on 32 vCPUs (AMD EPYC).", "PBEsol single points in VASP, with and without spin, 2 runs (97 atoms): 869 to 1,154 s each on 16 vCPUs (AMD EPYC)."]}